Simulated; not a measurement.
{"material": "Fdd2 Ag₂O₃(010) on Pbcn MgTe₂O₅(001)", "family": "junctions of semiconductors and insulators", "design": {"substrate": "MgTe2O5", "film": "Ag2O3", "fit": 1}, "method": "One abrupt interface between two stoichiometric slabs in vacuum, at 0 K, with the film strained to the substrate. Indices are on the axes of each space group's standard setting. Each crystal was relaxed beforehand in r²SCAN+rVV10 in VASP. The learned potential PET-MAD ranked its faces and endings, and with D3 chose the arrangement, and but for magnetic metals and some other magnets set the film's thinning and inner displacements and each slab's far face, which DFT holds as they are. r²SCAN+rVV10 in our DFT code (PAW, 480 eV, dipole correction) relaxed up to 6 Å on each side of the interface, and the same atoms of each slab alone, for up to three pairs of endings. The values are those of the pair with the highest work of separation less the cost of its two cuts, which is the potential's less what the bare slabs gain in DFT. Band edges are those of the unstrained bulk crystals in HSE06, plus any spin–orbit shift from r²SCAN in VASP, lined up by the atoms' potentials in each slab's middle, and followed to the interface along any field there.", "check_against_measurements": {"summary": "The valence offsets were compared with published measurements on 103 pairs, whatever face was measured, and the conduction offsets on 40, many of them derived from measured gaps. They were 0.91 and 0.93 eV off (root mean square). Half of the valence offsets were within 0.38 eV, but 19 missed by over 1 eV, and the worst by 3.9 eV. Sorted afterwards, those with a face that is said to be made neutral by a partly filled plane, or with a warning of a field, did no better than predicting no change, and those with a gap of over 6 eV were about 1.2 eV off. The work and the dipole are unchecked. About a fifth of the library was added after this comparison: most of its magnets, ordered alloys and semimetals, every crystal of over 24 atoms, and those with Pr, Nd or a noble gas.", "properties": {"valence offset": {"bar": "missed, with a mean error in a change of 0.92 eV, against a bar of 0.35 and 1.76 for predicting no change", "least_change_taken_as_resolved": "0.95 eV"}, "conduction offset": {"bar": "missed, with a mean error in a change of 0.70 eV, against a bar of 0.35 and 1.42 for predicting no change", "least_change_taken_as_resolved": "0.95 eV"}}}, "known_limit": "Our DFT code often warns that a k-mesh, which is shifted off Γ, lacks the crystal's symmetry. For 107 bulk crystals with that warning, the HSE06 gaps were within 0.1 eV of VASP's. Its effect on the slabs is untested.", "warnings": ["Only those faces of MgTe₂O₅ that have small cells were tried, so it may have one of lower energy.", "Nothing tests how far the two crystals would react in time, or whether this interface could be grown. Other faces, endings or oxygen contents can give very different values."], "caution": "Some of these results are doubtful; see the notes after them.", "substrate": {"formula": "MgTe2O5", "space_group": "Pbcn", "lattice_lengths_A": [7.217, 10.587, 5.939], "face": "(001)", "cells_in_the_ending": 1, "outer_planes_before_relaxing": "Te₂O₂, O₂ at 1.1 Å, Mg₂O₂ at 1.5 Å, O₂ at 1.8 Å (the cut goes through a plane of Te₄O₂, and leaves it partly filled, with Te₂O₂)", "on_the_relaxed_bare_face": "each element's outermost atom lies at a depth of 0.0 Å for Te, 0.4 Å for O and 1.5 Å for Mg", "hse06_gap_eV": 3.27, "r2scan_rvv10_gap_without_spin_orbit_coupling_eV": 2.68, "spin_orbit_coupling_included": true, "bare_ionisation_energy_eV": 5.12, "bare_electron_affinity_eV": 1.85}, "film": {"formula": "Ag2O3", "space_group": "Fdd2", "lattice_lengths_A": [10.478, 12.9, 3.621], "face": "(010)", "cells_in_the_ending": 1, "outer_planes_before_relaxing": "O, Ag at 0.5 Å, O at 1.1 Å, Ag at 1.7 Å", "on_the_relaxed_bare_face": "each element's outermost atom lies at a depth of 0.0 Å for O and 0.5 Å for Ag", "note": "The lattice lengths are the unstrained crystal's, and the bare levels the strained film's.", "hse06_gap_eV": 1.7, "r2scan_rvv10_gap_without_spin_orbit_coupling_eV": 0.71, "spin_orbit_coupling_included": true, "bare_ionisation_energy_eV": 7.62, "bare_electron_affinity_eV": 5.92}, "fit": "4 cells of Ag₂O₃(010) on 1 of MgTe₂O₅(001), with [001] along [100], in 76.4 Å² and 252 atoms; the film is strained by +1.0% and −0.3% in the plane and −0.6% along its normal", "values": {"valence_offset_eV": -1.2, "conduction_offset_eV": -2.77, "work_of_separation_J_per_m2": 1.58, "shortest_distance_across_A": 1.92, "interface_dipole_eV": 1.3, "alignment": "staggered (type II), with the lower conduction edge in Ag₂O₃ and the higher valence edge in MgTe₂O₅"}, "standard_errors": {"valence_offset_eV": 0.2, "conduction_offset_eV": 0.2, "interface_dipole_eV": 0.2}, "definitions": {"valence_offset_eV": "The film's valence edge less the substrate's.", "conduction_offset_eV": "The film's conduction edge less the substrate's.", "work_of_separation_J_per_m2": "The energy to part the interface into two relaxed slabs, with the film still strained.", "shortest_distance_across_A": "The shortest distance between an atom of the substrate and one of the film.", "interface_dipole_eV": "How far joining raises the film's levels against the substrate's, from where a common vacuum level puts them.", "standard_errors": "Rough allowances for tied endings, a field in a slab, charge in r²SCAN's bands or a semimetal's gap on the k-mesh. They aren't statistical, and leave out the method's own error."}, "search": ["the learned potential PET-MAD, with D3's dispersion, relaxed 32 placings, and has a work of separation of 1.73 J/m² for this one", "MgTe₂O₅ ends, before relaxing and in one cell of its face, in Te₂O₂, O₂ at 1.1 Å, Mg₂O₂ at 1.5 Å, O₂ at 1.8 Å (the cut goes through a plane of Te₄O₂, and leaves it partly filled, with Te₂O₂)", "Ag₂O₃ ends, before relaxing and in one cell of its face, in O, Ag at 0.5 Å, O at 1.1 Å, Ag at 1.7 Å"], "other_endings": [], "bonding": "shortest distance across 1.92 Å (O–Te, the film's atom first); contacts within 1.17 times their covalent radii and 0.7 Å of both atoms' shortest: O–Te 7.9 per nm² at 1.92–2.09 Å, Ag–O 5.2 per nm² at 2.03–2.42 Å", "structure": {"cell_A": [[7.217, 0.0, 0.0], [0.0, 10.587, 0.0], [0.0, 0.0, 56.0]], "symbols": "Te Te O O O O Mg Mg O O O O O O Te Te Te Te O O O O Mg Mg O O O O O O Te Te Te Te O O O O Mg Mg O O O O O O Te Te Te Te O O O O Mg Mg O O O O O O Te Te Te Te O O O O Mg Mg O O O O O O Te Te Te Te O O O O Mg Mg O O O O O O Te Te Te Te O O O O Mg Mg O O O O O O Te Te O Ag O Ag O O Ag O Ag O O Ag O Ag O O Ag O Ag O O Ag O Ag O O Ag O Ag O O Ag O Ag O O Ag O Ag O O Ag O Ag O O Ag O Ag O O Ag O Ag O O Ag O Ag O O Ag O Ag O O Ag O Ag O O Ag O Ag O O Ag O Ag O O Ag O Ag O O Ag O Ag O O Ag O Ag O O Ag O Ag O O Ag O Ag O O Ag O Ag O O Ag O Ag O O Ag O Ag O O Ag O Ag O O Ag O Ag O O Ag O Ag O O Ag O Ag O", "substrate_atoms": 112, "positions_from_the_learned_potential_A": [[4.75, 9.12, 6.58], [6.07, 3.82, 6.59], [6.33, 9.99, 6.93], [4.5, 4.7, 6.93], [4.92, 7.53, 7.58], [5.9, 2.23, 7.58], [0.07, 0.66, 8.12], [3.53, 5.96, 8.12], [0.08, 4.67, 7.8], [3.53, 9.96, 7.8], [1.46, 2.1, 8.33], [2.14, 7.39, 8.34], [2.52, 4.59, 9.17], [1.08, 9.88, 9.17], [0.97, 3.57, 9.35], [2.63, 8.86, 9.35], [6.29, 6.94, 9.44], [4.53, 1.65, 9.44], [4.69, 6.04, 9.78], [6.14, 0.74, 9.78], [5.9, 8.44, 10.51], [4.93, 3.15, 10.51], [0.02, 9.98, 10.93], [3.59, 4.69, 10.93], [0.02, 5.95, 10.9], [3.59, 0.65, 10.9], [2.18, 3.14, 11.32], [1.42, 8.43, 11.32], [1.07, 0.7, 12.11], [2.53, 5.99, 12.11], [2.65, 1.64, 12.37], [0.96, 6.93, 12.37], [4.57, 8.95, 12.44], [6.26, 3.65, 12.44], [6.14, 9.89, 12.7], [4.68, 4.6, 12.7], [4.99, 7.46, 13.49], [5.84, 2.17, 13.49], [0.0, 0.6, 13.89], [3.61, 5.89, 13.89], [0.0, 4.64, 13.89], [3.61, 9.94, 13.89], [1.38, 2.17, 14.28], [2.23, 7.46, 14.28], [2.53, 4.6, 15.08], [1.07, 9.89, 15.08], [0.96, 3.65, 15.34], [2.65, 8.95, 15.34], [6.26, 6.93, 15.41], [4.57, 1.64, 15.41], [4.68, 5.99, 15.67], [6.14, 0.7, 15.67], [5.84, 8.42, 16.46], [4.99, 3.13, 16.46], [0.0, 9.99, 16.86], [3.61, 4.7, 16.86], [0.0, 5.94, 16.86], [3.61, 0.65, 16.86], [2.23, 3.13, 17.25], [1.38, 8.42, 17.25], [1.07, 0.7, 18.05], [2.53, 5.99, 18.05], [2.65, 1.64, 18.31], [0.96, 6.93, 18.31], [4.57, 8.95, 18.38], [6.26, 3.65, 18.38], [6.14, 9.89, 18.64], [4.68, 4.6, 18.64], [4.99, 7.46, 19.43], [5.84, 2.17, 19.43], [0.0, 0.6, 19.83], [3.61, 5.89, 19.83], [0.0, 4.64, 19.83], [3.61, 9.94, 19.83], [1.38, 2.17, 20.22], [2.23, 7.46, 20.22], [2.53, 4.6, 21.02], [1.07, 9.89, 21.02], [0.96, 3.65, 21.28], [2.65, 8.95, 21.28], [6.26, 6.93, 21.34], [4.57, 1.64, 21.34], [4.69, 5.95, 21.55], [6.14, 0.66, 21.55], [5.7, 8.44, 22.35], [5.11, 3.12, 22.38], [7.18, 9.93, 22.73], [3.66, 4.61, 22.75], [7.11, 5.91, 22.8], [3.7, 0.6, 22.79], [2.35, 3.01, 23.01], [1.23, 8.3, 23.01], [1.14, 0.61, 23.84], [2.48, 5.9, 23.82], [2.68, 1.6, 24.21], [0.94, 6.88, 24.21], [4.68, 8.84, 24.41], [6.13, 3.53, 24.59], [6.33, 9.68, 24.6], [4.46, 4.36, 24.69], [5.17, 7.18, 25.07], [5.64, 1.86, 25.22], [7.18, 0.62, 25.49], [3.63, 5.96, 25.49], [6.68, 4.33, 26.42], [4.01, 9.89, 26.23], [1.13, 2.51, 25.55], [2.51, 7.8, 25.51], [2.17, 5.09, 26.72], [1.21, 10.12, 26.72], [1.13, 3.53, 27.16], [2.63, 8.81, 27.12], [6.39, 2.01, 49.42], [0.53, 3.34, 48.94], [0.15, 9.97, 48.68], [6.19, 0.81, 47.86], [1.19, 2.18, 47.28], [5.79, 10.13, 46.27], [1.75, 3.4, 45.79], [6.61, 2.0, 45.17], [1.77, 0.6, 44.59], [2.17, 4.47, 44.12], [1.27, 1.82, 43.03], [2.69, 3.24, 42.58], [5.75, 9.93, 41.97], [0.89, 0.74, 41.36], [6.69, 2.16, 40.92], [0.37, 10.11, 39.82], [7.21, 3.39, 39.37], [1.24, 1.99, 38.77], [7.2, 0.6, 38.16], [0.37, 4.47, 37.71], [6.69, 1.82, 36.62], [0.89, 3.24, 36.17], [0.34, 9.93, 35.56], [6.31, 0.74, 34.95], [1.27, 2.16, 34.51], [5.78, 10.11, 33.41], [1.79, 3.38, 32.97], [6.64, 1.96, 32.3], [1.82, 0.58, 31.77], [2.21, 4.42, 31.31], [1.53, 1.66, 30.13], [2.92, 3.19, 29.77], [5.99, 9.52, 29.05], [1.28, 0.59, 28.46], [7.14, 2.02, 27.91], [0.98, 7.3, 49.42], [2.33, 8.63, 48.94], [1.95, 4.68, 48.68], [0.78, 6.11, 47.86], [3.0, 7.48, 47.28], [0.37, 4.84, 46.27], [3.56, 8.69, 45.79], [1.2, 7.3, 45.17], [3.57, 5.89, 44.59], [3.98, 9.76, 44.12], [3.08, 7.11, 43.03], [4.5, 8.54, 42.58], [0.34, 4.64, 41.97], [2.7, 6.04, 41.36], [1.27, 7.46, 40.92], [2.18, 4.81, 39.82], [1.79, 8.68, 39.37], [3.05, 7.28, 38.77], [1.79, 5.89, 38.16], [2.17, 9.76, 37.71], [1.27, 7.11, 36.62], [2.69, 8.54, 36.17], [2.14, 4.64, 35.56], [0.89, 6.04, 34.95], [3.08, 7.46, 34.51], [0.37, 4.81, 33.41], [3.6, 8.69, 32.96], [1.07, 7.27, 32.17], [3.52, 5.9, 31.78], [4.06, 9.68, 31.26], [2.94, 7.12, 30.24], [4.52, 8.35, 29.71], [0.65, 4.37, 28.84], [2.48, 6.04, 28.59], [1.3, 7.61, 27.95], [2.78, 2.01, 49.42], [4.14, 3.34, 48.94], [3.76, 9.97, 48.68], [2.58, 0.81, 47.86], [4.8, 2.18, 47.28], [2.18, 10.13, 46.27], [5.36, 3.4, 45.79], [3.0, 2.0, 45.17], [5.38, 0.6, 44.59], [5.78, 4.47, 44.12], [4.88, 1.82, 43.03], [6.3, 3.24, 42.58], [2.14, 9.93, 41.97], [4.5, 0.74, 41.36], [3.08, 2.16, 40.92], [3.98, 10.11, 39.82], [3.6, 3.39, 39.37], [4.85, 1.99, 38.77], [3.59, 0.6, 38.16], [3.98, 4.47, 37.71], [3.08, 1.82, 36.62], [4.5, 3.24, 36.17], [3.95, 9.93, 35.56], [2.7, 0.74, 34.95], [4.88, 2.16, 34.51], [2.18, 10.11, 33.41], [5.38, 3.35, 32.92], [3.08, 2.0, 32.34], [5.41, 0.55, 31.68], [5.8, 4.27, 31.17], [5.06, 1.63, 29.97], [6.49, 3.03, 29.67], [2.75, 9.84, 28.79], [4.84, 0.51, 28.1], [2.68, 2.57, 27.76], [4.59, 7.3, 49.42], [5.94, 8.63, 48.94], [5.56, 4.68, 48.68], [4.39, 6.11, 47.86], [6.61, 7.48, 47.28], [3.98, 4.84, 46.27], [7.17, 8.69, 45.79], [4.81, 7.3, 45.17], [7.18, 5.89, 44.59], [0.37, 9.76, 44.12], [6.69, 7.11, 43.03], [0.89, 8.54, 42.58], [3.95, 4.64, 41.97], [6.31, 6.04, 41.36], [4.88, 7.46, 40.92], [5.78, 4.81, 39.82], [5.4, 8.68, 39.37], [6.66, 7.28, 38.77], [5.4, 5.89, 38.16], [5.78, 9.76, 37.71], [4.88, 7.11, 36.62], [6.3, 8.54, 36.17], [5.75, 4.64, 35.56], [4.5, 6.04, 34.95], [6.69, 7.46, 34.51], [3.98, 4.81, 33.41], [7.16, 8.68, 32.96], [4.81, 7.27, 32.34], [7.06, 5.8, 31.67], [0.35, 9.83, 31.35], [6.49, 6.77, 30.01], [0.6, 8.55, 29.77], [3.92, 4.79, 29.1], [5.84, 5.6, 28.36], [4.07, 7.66, 27.73]], "relaxed_positions_A": [[4.75, 9.12, 6.58], [6.07, 3.82, 6.59], [6.33, 9.99, 6.93], [4.5, 4.7, 6.93], [4.92, 7.53, 7.58], [5.9, 2.23, 7.58], [0.07, 0.66, 8.12], [3.53, 5.96, 8.12], [0.08, 4.67, 7.8], [3.53, 9.96, 7.8], [1.46, 2.1, 8.33], [2.14, 7.39, 8.34], [2.52, 4.59, 9.17], [1.08, 9.88, 9.17], [0.97, 3.57, 9.35], [2.63, 8.86, 9.35], [6.29, 6.94, 9.44], [4.53, 1.65, 9.44], [4.69, 6.04, 9.78], [6.14, 0.74, 9.78], [5.9, 8.44, 10.51], [4.93, 3.15, 10.51], [0.02, 9.98, 10.93], [3.59, 4.69, 10.93], [0.02, 5.95, 10.9], [3.59, 0.65, 10.9], [2.18, 3.14, 11.32], [1.42, 8.43, 11.32], [1.07, 0.7, 12.11], [2.53, 5.99, 12.11], [2.65, 1.64, 12.37], [0.96, 6.93, 12.37], [4.57, 8.95, 12.44], [6.26, 3.65, 12.44], [6.14, 9.89, 12.7], [4.68, 4.6, 12.7], [4.99, 7.46, 13.49], [5.84, 2.17, 13.49], [0.0, 0.6, 13.89], [3.61, 5.89, 13.89], [0.0, 4.64, 13.89], [3.61, 9.94, 13.89], [1.38, 2.17, 14.28], [2.23, 7.46, 14.28], [2.53, 4.6, 15.08], [1.07, 9.89, 15.08], [0.96, 3.65, 15.34], [2.65, 8.95, 15.34], [6.26, 6.93, 15.41], [4.57, 1.64, 15.41], [4.68, 5.99, 15.67], [6.14, 0.7, 15.67], [5.84, 8.42, 16.46], [4.99, 3.13, 16.46], [0.0, 9.99, 16.86], [3.61, 4.7, 16.86], [0.0, 5.94, 16.86], [3.61, 0.65, 16.86], [2.23, 3.13, 17.25], [1.38, 8.42, 17.25], [1.07, 0.7, 18.05], [2.53, 5.99, 18.05], [2.65, 1.64, 18.31], [0.96, 6.93, 18.31], [4.57, 8.95, 18.38], [6.26, 3.65, 18.38], [6.14, 9.89, 18.64], [4.68, 4.6, 18.64], [4.99, 7.46, 19.43], [5.84, 2.17, 19.43], [0.0, 0.6, 19.83], [3.61, 5.89, 19.83], [0.0, 4.64, 19.83], [3.61, 9.94, 19.83], [1.38, 2.17, 20.22], [2.23, 7.46, 20.22], [2.53, 4.6, 21.02], [1.07, 9.89, 21.02], [0.96, 3.65, 21.28], [2.65, 8.95, 21.28], [6.26, 6.93, 21.34], [4.57, 1.64, 21.34], [4.7, 5.95, 21.56], [6.13, 0.65, 21.56], [5.69, 8.43, 22.39], [5.11, 3.1, 22.4], [7.19, 9.93, 22.73], [3.66, 4.6, 22.74], [7.11, 5.89, 22.79], [3.71, 0.59, 22.8], [2.36, 3.0, 23.04], [1.22, 8.29, 23.04], [1.15, 0.6, 23.86], [2.47, 5.89, 23.83], [2.7, 1.57, 24.2], [0.91, 6.86, 24.2], [4.69, 8.83, 24.37], [6.12, 3.53, 24.6], [6.32, 9.7, 24.6], [4.46, 4.37, 24.71], [5.15, 7.19, 25.07], [5.64, 1.87, 25.25], [7.19, 0.63, 25.48], [3.61, 5.97, 25.49], [6.66, 4.33, 26.45], [3.99, 9.92, 26.25], [1.12, 2.51, 25.59], [2.48, 7.8, 25.57], [2.14, 5.11, 26.75], [1.19, 10.13, 26.74], [1.11, 3.55, 27.16], [2.64, 8.84, 27.11], [6.43, 2.0, 49.38], [0.57, 3.33, 48.91], [0.19, 9.96, 48.65], [6.23, 0.8, 47.83], [1.24, 2.17, 47.25], [5.83, 10.12, 46.24], [1.8, 3.39, 45.76], [6.66, 1.99, 45.14], [1.81, 0.58, 44.56], [2.22, 4.46, 44.09], [1.32, 1.81, 43.0], [2.74, 3.23, 42.55], [5.8, 9.92, 41.94], [0.94, 0.73, 41.33], [6.73, 2.15, 40.89], [0.41, 10.1, 39.79], [7.25, 3.38, 39.34], [1.29, 1.98, 38.74], [7.24, 0.59, 38.13], [0.41, 4.46, 37.68], [6.73, 1.81, 36.59], [0.93, 3.23, 36.14], [0.38, 9.92, 35.53], [6.35, 0.73, 34.92], [1.32, 2.15, 34.48], [5.83, 10.1, 33.38], [1.81, 3.37, 32.94], [6.66, 1.95, 32.27], [1.85, 0.56, 31.75], [2.26, 4.43, 31.3], [1.52, 1.68, 30.14], [2.91, 3.2, 29.75], [6.01, 9.52, 29.06], [1.28, 0.61, 28.47], [7.12, 2.03, 27.94], [1.02, 7.29, 49.38], [2.38, 8.62, 48.91], [2.0, 4.67, 48.65], [0.82, 6.1, 47.83], [3.04, 7.47, 47.25], [0.42, 4.83, 46.24], [3.6, 8.68, 45.76], [1.24, 7.29, 45.14], [3.62, 5.88, 44.56], [4.02, 9.75, 44.09], [3.12, 7.1, 43.0], [4.54, 8.53, 42.55], [0.38, 4.63, 41.94], [2.74, 6.02, 41.33], [1.32, 7.45, 40.89], [2.22, 4.8, 39.79], [1.84, 8.67, 39.34], [3.09, 7.27, 38.74], [1.83, 5.88, 38.13], [2.22, 9.75, 37.68], [1.32, 7.1, 36.59], [2.74, 8.53, 36.14], [2.19, 4.63, 35.53], [0.94, 6.02, 34.92], [3.12, 7.45, 34.48], [0.41, 4.8, 33.38], [3.63, 8.68, 32.93], [1.08, 7.24, 32.16], [3.56, 5.89, 31.77], [4.09, 9.69, 31.25], [3.0, 7.15, 30.26], [4.58, 8.33, 29.72], [0.66, 4.34, 28.87], [2.48, 6.06, 28.61], [1.28, 7.65, 27.98], [2.83, 2.0, 49.38], [4.18, 3.33, 48.91], [3.8, 9.96, 48.65], [2.62, 0.8, 47.83], [4.85, 2.17, 47.25], [2.22, 10.12, 46.24], [5.4, 3.39, 45.76], [3.05, 1.99, 45.14], [5.42, 0.58, 44.56], [5.82, 4.46, 44.09], [4.92, 1.81, 43.0], [6.35, 3.23, 42.55], [2.19, 9.92, 41.94], [4.55, 0.73, 41.33], [3.12, 2.15, 40.89], [4.02, 10.1, 39.79], [3.64, 3.38, 39.34], [4.9, 1.98, 38.74], [3.64, 0.59, 38.13], [4.02, 4.46, 37.68], [3.12, 1.81, 36.59], [4.54, 3.23, 36.14], [3.99, 9.92, 35.53], [2.74, 0.73, 34.92], [4.92, 2.15, 34.48], [2.22, 10.1, 33.38], [5.39, 3.33, 32.88], [3.08, 1.98, 32.32], [5.42, 0.55, 31.67], [5.81, 4.26, 31.15], [5.07, 1.61, 29.95], [6.48, 3.02, 29.65], [2.73, 9.86, 28.79], [4.86, 0.5, 28.06], [2.66, 2.59, 27.77], [4.63, 7.29, 49.38], [5.99, 8.62, 48.91], [5.61, 4.67, 48.65], [4.43, 6.1, 47.83], [6.65, 7.47, 47.25], [4.03, 4.83, 46.24], [7.21, 8.68, 45.76], [4.85, 7.29, 45.14], [7.23, 5.88, 44.56], [0.41, 9.75, 44.09], [6.73, 7.1, 43.0], [0.93, 8.53, 42.55], [3.99, 4.63, 41.94], [6.35, 6.02, 41.33], [4.92, 7.45, 40.89], [5.83, 4.8, 39.79], [5.44, 8.67, 39.34], [6.7, 7.27, 38.74], [5.44, 5.88, 38.13], [5.82, 9.75, 37.68], [4.92, 7.1, 36.59], [6.35, 8.53, 36.14], [5.8, 4.63, 35.53], [4.55, 6.02, 34.92], [6.73, 7.45, 34.48], [4.02, 4.8, 33.38], [7.17, 8.65, 32.91], [4.84, 7.27, 32.33], [7.08, 5.78, 31.65], [0.38, 9.79, 31.32], [6.48, 6.77, 30.03], [0.68, 8.59, 29.74], [3.91, 4.8, 29.1], [5.84, 5.63, 28.32], [4.06, 7.69, 27.74]], "largest_force_eV_per_A": 0.04}, "notes_on_the_results": {"warnings": ["MgTe₂O₅'s bare levels, and so the dipole, are those of its partly filled plane, and may be far from a real surface's. So may the line-up, where the crystals hardly bond.", "In r²SCAN's narrower gaps the two crystals' bands overlap, so charge that passes between them may make the offsets too small."]}, "run_times": ["structure search with the learned potential PET-MAD and D3 (252 atoms): 760 s on 16 vCPUs (AMD EPYC).", "r²SCAN+rVV10 potentials and edges of a bulk crystal in our DFT code, 2 runs (10 to 32 atoms): 8 to 10 s each on 16 vCPUs (AMD EPYC, Intel Xeon).", "HSE06 band edges of a bulk crystal in our DFT code (32 atoms): 12 s on 60 vCPUs (AMD EPYC).", "HSE06 band edges of a bulk crystal in our DFT code (10 atoms): 29 s on 16 vCPUs (Intel Xeon).", "r²SCAN+rVV10 relaxation of a slab in our DFT code, 3 runs (112 to 252 atoms): 61 to 742 s each on 16 vCPUs (AMD EPYC).", "r²SCAN+rVV10 single point of a slab in our DFT code, 3 runs (112 to 252 atoms): 70 to 865 s each on 16 vCPUs (AMD EPYC)."]}